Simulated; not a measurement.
{"formula": "Y6BSe3S2", "space_group": "C2/m", "property": "Bader charges", "method": {"name": "r²SCAN, with Bader's analysis of the density", "program": "our DFT code", "known_error": "In our tests on over 100 crystals, our DFT code's and VASP's mean charges of an element differed by 0.01 e in the median, and by about 0.3 e at most, in perchlorates, where our DFT code's match a calculation with all the electrons."}, "notes": ["A Bader charge is not an oxidation state: in a salt it's usually smaller, and in an alloy it also counts how the atoms share the space.", "Our own script averages the atoms' charges, and gives any maximum of the density on a bond between two like atoms of a non-metal or metalloid to those atoms.", "Electrons between the atoms, as in an electride, count as an atom's unless the density has a maximum there."], "structure": {"cell": {"a": 6.865, "b": 11.875, "c": 6.984, "beta": 109.06}, "sites": [["Y", "4i", 0.2359, 0, 0.7756], ["Y", "8j", 0.2296, 0.1559, 0.2219], ["B", "2a", 0, 0, 0], ["Se", "2d", 0, 0.5, 0.5], ["Se", "4h", 0, 0.1722, 0.5], ["S", "4g", 0, 0.3341, 0]], "relaxed_in": "r²SCAN", "starting_structure": "a guess, made by putting other elements into another crystal's structure, and relaxing or resizing it with learned potentials"}, "values": {"mean_charges_e": {"Y": 1.74, "B": -2.56, "Se": -1.52, "S": -1.66}, "mean_basin_volumes_Å3": {"Y": 15.7, "B": 25.7, "Se": 31.5, "S": 27.4}}, "ground_state": {"method": "r²SCAN", "program": "our DFT code", "energy_above_hull_meV_per_atom": 0, "magnetic_order": "none"}, "run_times": {"this_property": ["Our DFT code, r²SCAN single point with Bader charges (12 atoms, 7×7×7 k-mesh): 15 s on 16 vCPUs (AMD EPYC)."]}}